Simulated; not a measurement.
{"material": "amorphous Si₉₅Ta₅ oxide", "family": "silicate, aluminate and oxynitride glasses", "design": {"Al": 0, "Mg": 0, "Sr": 0, "La": 0, "Y": 0, "Sc": 0, "Ta": 5, "Ti": 0, "nitrogen": 0}, "nominal_atomic_percent": {"Si": 31.41, "Ta": 1.65, "O": 66.94}, "method": "One small cell of this glass, which a learned potential quenched from the melt. r²SCAN in the DFT code relaxed the atoms without spin, in a cell whose volume the potential had set, and HSE06 was run on the result. A gap lies between a cell's highest filled and lowest empty levels at Γ, so tail and defect states count. The formation energy is from the elements' crystals and O₂ and N₂ molecules, with no correction. The quench is many orders of magnitude faster than any real melt's, and the glass has no hydrogen or pores, so a deposited film may be denser or lighter. This composition may crystallise or unmix when it is really melted.", "check_against_measurements": "None of these values has been checked against measurements.", "atoms_in_the_cell": {"O": 55, "Si": 25, "Ta": 2}, "shows_crystalline_order": false, "formation_energy_ev_per_atom": -2.905, "r2scan_gap_ev": 4.613, "hse06_gap_ev": 5.838, "relaxation": {"converged": true, "steps": 7, "energy_change_ev": -0.099, "largest_force_left_ev_per_angstrom": 0.04}, "structure_from_the_learned_potential": {"cubic_cell_side_angstrom": 10.801, "positions_angstrom": {"O": [[8.811, 9.272, 9.298], [8.801, 6.704, 9.803], [8.602, 4.459, 0.444], [8.142, 10.405, 4.62], [4.629, 1.002, 7.777], [4.751, 7.647, 3.738], [1.174, 1.766, 2.907], [2.709, 0.467, 5.982], [5.486, 0.077, 5.563], [10.19, 10.64, 1.919], [4.068, 9.317, 7.101], [8.339, 4.511, 3.03], [9.441, 1.096, 9.154], [9.231, 8.389, 5.68], [2.7, 8.738, 10.68], [10.091, 3.271, 4.538], [7.327, 7.212, 3.879], [9.972, 2.752, 1.902], [2.387, 6.408, 3.359], [4.908, 9.328, 1.226], [2.694, 7.903, 5.408], [6.052, 10.668, 3.165], [2.727, 8.845, 2.706], [0.951, 1.061, 7.889], [2.12, 6.307, 10.632], [7.918, 4.201, 5.66], [4.509, 6.558, 1.244], [0.763, 2.112, 10.519], [0.587, 10.536, 10.3], [5.718, 0.927, 0.864], [6.922, 0.395, 9.023], [5.613, 3.705, 0.837], [7.179, 1.895, 4.646], [7.187, 6.588, 1.153], [2.658, 7.436, 8.259], [0.369, 7.837, 9.395], [7.506, 2.361, 1.836], [5.335, 3.475, 5.494], [1.407, 9.356, 7.169], [5.023, 2.45, 2.997], [5.552, 4.98, 3.372], [6.957, 2.289, 7.23], [4.104, 4.884, 9.953], [2.955, 4.511, 1.54], [10.719, 10.75, 5.625], [9.561, 6.049, 4.672], [2.616, 0.101, 1.281], [7.656, 9.726, 1.421], [6.681, 5.187, 9.697], [9.81, 8.364, 0.716], [8.565, 10.547, 7.099], [3.186, 4.023, 4.109], [0.818, 4.438, 2.974], [9.451, 8.43, 3.15], [5.576, 2.754, 9.308]], "Si": [[3.437, 5.612, 0.445], [7.83, 5.782, 10.681], [9.017, 4.528, 4.514], [4.754, 3.695, 4.0], [1.942, 7.639, 9.732], [6.711, 0.347, 4.53], [8.875, 7.505, 4.345], [3.265, 9.401, 1.256], [5.514, 4.137, 10.076], [6.027, 1.573, 8.345], [9.676, 8.064, 9.955], [2.348, 4.859, 2.994], [0.262, 1.03, 9.366], [8.436, 10.706, 8.682], [0.164, 2.993, 3.179], [9.242, 10.016, 5.753], [9.209, 9.334, 1.834], [6.139, 10.33, 1.606], [6.862, 2.984, 5.797], [1.229, 0.068, 6.617], [2.719, 8.419, 6.962], [8.58, 3.538, 1.752], [4.209, 0.036, 6.558], [3.133, 7.745, 3.839], [5.905, 2.337, 1.632]], "Ta": [[5.939, 6.62, 2.642], [0.872, 0.818, 1.187]]}}, "structure_relaxed_by_dft": {"cubic_cell_side_angstrom": 10.801, "positions_angstrom": {"O": [[8.807, 9.258, 9.29], [8.847, 6.694, 9.794], [8.651, 4.447, 0.42], [8.097, 10.375, 4.635], [4.6, 1.039, 7.789], [4.769, 7.684, 3.693], [1.177, 1.748, 2.984], [2.671, 0.498, 6.019], [5.459, 0.13, 5.575], [10.116, 10.651, 1.944], [4.052, 9.354, 7.095], [8.403, 4.498, 3.021], [9.403, 1.075, 9.21], [9.228, 8.386, 5.695], [2.697, 8.766, 10.652], [10.1, 3.283, 4.569], [7.333, 7.179, 3.902], [10.029, 2.74, 1.92], [2.442, 6.391, 3.354], [4.867, 9.382, 1.216], [2.738, 7.921, 5.386], [6.009, 10.695, 3.172], [2.702, 8.821, 2.676], [0.897, 0.979, 7.939], [2.152, 6.323, 10.615], [7.906, 4.215, 5.64], [4.538, 6.509, 1.24], [0.724, 2.073, 10.538], [0.489, 10.5, 10.38], [5.731, 0.946, 0.854], [6.895, 0.385, 8.992], [5.661, 3.723, 0.814], [7.193, 1.894, 4.625], [7.227, 6.544, 1.163], [2.682, 7.453, 8.242], [0.384, 7.857, 9.404], [7.554, 2.357, 1.809], [5.343, 3.462, 5.473], [1.395, 9.329, 7.128], [5.072, 2.469, 2.965], [5.58, 4.978, 3.366], [6.956, 2.276, 7.199], [4.121, 4.877, 9.929], [2.944, 4.509, 1.508], [10.696, 10.751, 5.626], [9.571, 6.054, 4.69], [2.541, 0.112, 1.286], [7.605, 9.704, 1.44], [6.71, 5.211, 9.689], [9.779, 8.354, 0.73], [8.567, 10.552, 7.105], [3.209, 3.995, 4.079], [0.842, 4.437, 3.014], [9.431, 8.428, 3.169], [5.628, 2.779, 9.291]], "Si": [[3.459, 5.599, 0.421], [7.87, 5.776, 10.677], [9.03, 4.536, 4.521], [4.777, 3.69, 3.981], [1.957, 7.647, 9.711], [6.685, 0.357, 4.538], [8.865, 7.497, 4.366], [3.221, 9.421, 1.241], [5.549, 4.16, 10.059], [6.021, 1.583, 8.324], [9.687, 8.074, 9.962], [2.374, 4.849, 2.978], [0.215, 0.971, 9.414], [8.416, 10.7, 8.69], [0.19, 2.986, 3.231], [9.221, 10.013, 5.753], [9.171, 9.32, 1.847], [6.109, 10.352, 1.612], [6.871, 2.984, 5.771], [1.197, 0.052, 6.63], [2.728, 8.428, 6.943], [8.633, 3.54, 1.739], [4.18, 0.076, 6.568], [3.155, 7.748, 3.817], [5.956, 2.36, 1.608]], "Ta": [[5.955, 6.623, 2.633], [0.798, 0.829, 1.229]]}}, "run_times": ["a learned potential's quench at 7 K/ps in LAMMPS, 4 melts to a run, 4 runs (399 to 400 atoms): 4,268 to 5,563 s each on 4 vCPUs (AMD EPYC).", "a learned potential's quench of 6 small cells in LAMMPS (82 atoms): 304 s on 4 vCPUs (AMD EPYC).", "r²SCAN relaxation, 6 runs (82 atoms): 24 to 51 s each on 16 vCPUs (AMD EPYC, Intel Xeon).", "r²SCAN single point, 6 runs (82 atoms): 5 to 14 s each on 16 vCPUs (AMD EPYC, Intel Xeon).", "HSE06 single point, 6 runs (82 atoms): 16 to 26 s each on 16 vCPUs (AMD EPYC)."]}